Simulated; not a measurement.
{"subject": "Segregation of S to the Σ3 (112)[1-10] symmetric tilt boundary of Ir (fcc)", "series": ["Guests at the Σ3 (112)[1-10] symmetric tilt boundary of Ir (fcc), in which the guest changes", "S at the grain boundaries of Ir (fcc), in which the boundary changes", "S at the Σ3 (112)[1-10] symmetric tilt boundary of fcc metals, in which the host changes"], "method": "Plane-wave PAW r²SCAN, at a cutoff of 570 eV, with no spin–orbit coupling, zero-point energy or entropy. The periodic cell has 128 sites and one guest for every 0.72 nm² of the boundary, 8.6 Å from its images. Its size is fixed, and its second boundary, whose atoms are held, is 12.8 Å away. The learned potential PET-MAD proposed forms at the boundary from 53 starts. r²SCAN relaxed 6 of those forms, mostly the likeliest to be lowest. The perfect crystal, in a cell of 108 sites, was searched likewise. The starts had the guest both on sites and in holes, and an atom that it replaces goes to the perfect crystal. A guest beside a vacancy wasn't tried, and a large one may lie lower there. Relaxations ran to 0.015 eV/Å, looser than the program's default, on 5 k-points with a Gaussian smearing of 0.25 eV. Each energy is a single point on 31 k-points, at a smearing of 0.15 eV, with a search for lower electronic states, extrapolated to no smearing. In those the program solves a few k-points and interpolates to the rest, which isn't its default, and the search's trials take a coarser mesh. The other cells' meshes are about as dense. The other methods are such single points on r²SCAN's lowest structures, scaled to their own volume of Ir: PBEsol (330 eV, lengths × 0.9959) and RPBE (330 eV, lengths × 1.011). Neighbours are an element's atoms up to 1.25 times as far as its nearest. A segregation energy is a form's energy less that of the guest's lowest form in the perfect crystal, so a negative one means that the boundary binds it. Whether the guest would dissolve or precipitate isn't tested.", "known_errors": "In our tests on 14 cases in metals, twice the area moved the lowest segregation energy by 0.04 eV on average (6% of the mean size, and at most 0.20 eV), and the change in the work of separation by 0.05 eV on average (5% of the mean size, and at most 0.39 eV). Harder searches on other potentials found a form over 0.05 eV lower, in the bulk or at the boundary, in none of 40 random cases, and on the faces in 1 of 40.", "lab_check": "This sort missed its lab check, of segregation energies in metals. Differences between guests' enthalpies in one metal were off by 0.43 eV, or 139% of their measured size. The median of three of our higher-energy boundaries stood for a polycrystal. Ours is the lowest site's energy at 0 K, while a measurement is made hot, and averages over many sites.", "clean_boundary": {"method": "r²SCAN", "crystal": "fcc", "sigma": 3, "disorientation_deg": 60.0, "energy_J_m2": 0.97, "excess_volume_A": 0.23, "work_of_separation_J_m2": 4.98, "roomiest_hole_radius_A": 2.07, "roomiest_hole_radius_in_the_bulk_A": 1.92, "repeat_in_coincidence_cells": 1, "found_by": "A search of 2,336 trials on interatomic potentials, ranked by the learned PET-MAD, varied the grains' slide, the boundary's number of atoms and its repeat, at the crystal's composition. r²SCAN relaxed the lowest candidates, and this is the lowest of those that ended soundly, or the simplest that ties with it."}, "in_the_perfect_crystal": [{"form": "in place of Ir", "r²SCAN": {"site_without_the_guest": {"neighbours": "12 Ir at a mean 2.72 Å", "Voronoi_volume_A3": 14.2}, "guest_off_that_site_A": 0.62, "guest_to_neighbours_A": {"Ir": [2.34, 2.34, 2.34, 2.35, 2.83, 2.83, 2.83, 2.83]}, "guest_Voronoi_volume_A3": 14.2, "largest_move_of_the_host_A": 0.05, "guest_Bader_charge_e": -0.19}}], "at_the_boundary": [{"form": "in place of Ir, 1.3 Å from the plane (the roomiest site)", "such_places_per_nm2": 11.05, "r²SCAN": {"site_without_the_guest": {"neighbours": "11 Ir at a mean 2.73 Å", "Voronoi_volume_A3": 15.3}, "guest_off_that_site_A": 0.77, "guest_to_neighbours_A": {"Ir": [2.3, 2.31, 2.39, 2.69, 2.83]}, "guest_Voronoi_volume_A3": 15.8, "largest_move_of_the_host_A": 0.12, "guest_Bader_charge_e": -0.2, "segregation_energy_eV": -1.17}}, {"form": "in place of Ir, 0.4 Å from the plane", "such_places_per_nm2": 11.05, "r²SCAN": {"site_without_the_guest": {"neighbours": "10 Ir at a mean 2.69 Å", "Voronoi_volume_A3": 15.2}, "guest_off_that_site_A": 0.63, "guest_to_neighbours_A": {"Ir": [2.27, 2.29, 2.29]}, "guest_Voronoi_volume_A3": 15.5, "largest_move_of_the_host_A": 0.12, "guest_Bader_charge_e": -0.2, "segregation_energy_eV": -1.11}}, {"form": "in place of Ir, 1.2 Å from the plane", "such_places_per_nm2": 11.05, "r²SCAN": {"site_without_the_guest": {"neighbours": "11 Ir at a mean 2.68 Å", "Voronoi_volume_A3": 14.3}, "guest_off_that_site_A": 0.64, "guest_to_neighbours_A": {"Ir": [2.28, 2.28, 2.32, 2.32]}, "guest_Voronoi_volume_A3": 14.5, "largest_move_of_the_host_A": 0.1, "guest_Bader_charge_e": -0.23, "segregation_energy_eV": -0.72}}, {"form": "interstitial, 0.4 Å from the plane", "such_places_per_nm2": 11.05, "r²SCAN": {"nearest_site_of_the_clean_cell_A": 1.97, "guest_to_neighbours_A": {"Ir": [2.18, 2.22, 2.22, 2.31, 2.31, 2.43, 2.43]}, "guest_Voronoi_volume_A3": 10.8, "largest_move_of_the_host_A": 0.22, "guest_Bader_charge_e": -0.28, "segregation_energy_eV": -0.46}}, {"form": "interstitial, on the plane", "such_places_per_nm2": 11.05, "r²SCAN": {"nearest_site_of_the_clean_cell_A": 1.62, "guest_to_neighbours_A": {"Ir": [2.19, 2.2, 2.22, 2.22, 2.24]}, "guest_Voronoi_volume_A3": 12.8, "largest_move_of_the_host_A": 0.61, "guest_Bader_charge_e": -0.22, "segregation_energy_eV": -0.36}}, {"form": "in place of Ir, 2.2 Å from the plane (the tightest site)", "such_places_per_nm2": 11.05, "r²SCAN": {"site_without_the_guest": {"neighbours": "12 Ir at a mean 2.71 Å", "Voronoi_volume_A3": 14.1}, "guest_off_that_site_A": 0.73, "guest_to_neighbours_A": {"Ir": [2.27, 2.27, 2.33, 2.33, 2.73]}, "guest_Voronoi_volume_A3": 14.3, "largest_move_of_the_host_A": 0.09, "guest_Bader_charge_e": -0.21, "segregation_energy_eV": -0.34}}], "lowest_form": {"segregation_energy_eV": {"r²SCAN": -1.17, "PBEsol": -1.12, "RPBE": -1.05}, "agreement": "The methods agree on the sign. In r²SCAN, PBEsol and RPBE the boundary binds the guest. They span 0.12 eV, or 10% of the largest."}, "cohesion": {"method": "The cell is parted at the weakest cut that was found for the clean boundary (others may be as weak) by 13 Å of vacuum, with a dipole correction, and relaxed. The change in the work of separation is the guest's energy on the faces less that in its lowest form at the boundary (Rice and Wang's measure), so a positive one strengthens it and a negative one embrittles it. This is ideal brittle parting, with no plasticity, and it matters only as far as the guest gathers there. r²SCAN relaxed 4 of the potential's forms on the faces.", "lab_check": "This sort passed its lab check, of the sign of a guest's effect on cohesion in metals. Most of those measurements are loose, and the size of the change is unchecked.", "with_the_guest_in_its_lowest_form_on_or_just_under_either_face": {"form": "added, 1.4 Å beyond the outermost plane of a face", "r²SCAN": {"guest_to_neighbours_A": {"Ir": [2.27, 2.27, 2.35]}, "largest_move_of_the_host_A": 0.1, "guest_Bader_charge_e": -0.3, "change_in_work_function_eV": 0.04, "segregation_energy_eV": -5.1}, "change_in_work_of_separation_eV_per_guest": {"r²SCAN": -3.94, "PBEsol": -3.79, "RPBE": -3.71}, "at_this_coverage": {"r²SCAN": {"J_m2": -0.87, "percent_of_the_clean_work": -17.5}}, "agreement": "The methods agree on the sign. In r²SCAN, PBEsol and RPBE it lowers the work of separation of the boundary. They span 0.23 eV, or 6% of the largest."}, "with_the_guest_left_where_that_cut_finds_it": {"form": "0.6 Å beyond the outermost plane of a face, with one Ir site left empty 2.5 Å away", "r²SCAN": {"site_without_the_guest": {"neighbours": "10 Ir at a mean 2.72 Å"}, "guest_off_that_site_A": 2.46, "guest_to_neighbours_A": {"Ir": [2.29, 2.31, 2.35]}, "largest_move_of_the_host_A": 0.09, "guest_Bader_charge_e": -0.33, "change_in_work_function_eV": -0.03, "segregation_energy_eV": -3.71}, "change_in_work_of_separation_eV_per_guest": {"r²SCAN": -2.54, "PBEsol": -2.2, "RPBE": -2.35}, "at_this_coverage": {"r²SCAN": {"J_m2": -0.56, "percent_of_the_clean_work": -11.3}}, "agreement": "The methods agree on the sign. In r²SCAN, PBEsol and RPBE it lowers the work of this parting, which isn't the easiest. They span 0.34 eV, or 13% of the largest."}}, "structure": {"about": "The lowest form at the boundary, relaxed in r²SCAN, in Å, from the guest outwards. The boundary is normal to z.", "cell": [[5.438, 6.66, 0.0], [-5.438, 6.66, 0.0], [0.0, 0.0, 25.569]], "atoms": "S 0.00 0.00 0.00; Ir 0.29 2.15 0.79; Ir 0.28 -1.28 1.89; Ir -2.30 -0.14 -0.65; Ir -1.07 -2.47 -0.06; Ir -1.07 2.10 -1.57; Ir 1.67 -2.41 -0.07; Ir -1.08 0.92 2.71; Ir 1.69 2.06 -1.56; Ir 3.03 -0.16 -0.71; Ir -1.04 -0.19 -3.10; Ir 1.66 0.91 2.70; Ir -2.43 -1.28 1.87; Ir -2.43 2.14 0.79; Ir 0.31 -2.40 -2.39; Ir 1.67 -0.19 -3.08; Ir 3.01 2.08 0.77; Ir 3.01 -1.26 1.85; Ir -2.38 -2.38 -2.39; Ir 0.31 2.02 -3.89; Ir -1.05 4.29 -0.07; Ir 3.01 -2.37 -2.39; Ir -1.07 -1.32 4.19; Ir -3.77 2.04 -1.53; Ir 1.67 4.27 -0.07; Ir 0.30 3.15 3.34; Ir 0.31 -4.57 0.77; Ir 1.66 -1.32 4.18; Ir -3.78 0.91 2.69; Ir -3.75 -0.17 -3.07; Ir 0.30 -3.53 3.35; Ir 0.32 4.27 -2.39; Ir -1.05 -4.64 -1.54; Ir -2.41 2.03 -3.90; Ir 0.30 0.91 5.02; Ir -5.11 -0.16 -0.69; Ir -2.42 3.15 3.34; Ir 4.38 0.91 2.69; Ir 3.03 2.03 -3.90; Ir 4.39 -0.18 -3.09; Ir -1.04 -2.41 -4.73; Ir -2.42 -3.52 3.34; Ir 0.31 -0.18 -5.43; Ir 1.67 -2.41 -4.73; Ir -2.42 0.91 5.02; Ir 0.30 5.40 1.87; Ir -3.78 -1.32 4.17; Ir 3.02 0.91 5.02; Ir -2.41 -0.18 -5.44; Ir 0.32 -4.64 -3.90; Ir 3.04 -0.18 -5.44; Ir -1.05 4.25 -4.72; Ir 1.68 4.25 -4.72; Ir -1.06 3.13 5.72; Ir -1.05 2.03 -6.25; Ir 0.30 -1.32 6.55; Ir 1.66 3.13 5.73; Ir 1.67 2.03 -6.25; Ir -1.06 -3.53 5.73; Ir -1.06 5.35 4.17; Ir 1.66 -3.53 5.72; Ir -2.42 -1.32 6.54; Ir 3.02 -1.32 6.54; Ir -5.12 -0.17 -5.43; Ir 0.31 -2.42 -7.07; Ir -1.06 0.90 7.36; Ir -3.77 2.03 -6.26; Ir 1.66 0.90 7.36; Ir 0.30 -5.75 5.02; Ir -1.05 -0.20 -7.77; Ir -1.05 -4.63 -6.25; Ir -2.41 -2.42 -7.08; Ir 1.67 -0.20 -7.77; Ir 3.03 -2.42 -7.08; Ir 0.31 4.24 -7.07; Ir -3.78 0.90 7.36; Ir 0.30 5.34 6.54; Ir 4.38 0.90 7.36; Ir -3.76 -0.20 -7.76; Ir 0.31 3.13 8.07; Ir 0.30 -3.53 8.08; Ir 0.31 2.02 -8.63; Ir 4.39 -0.20 -7.76; Ir -2.41 3.13 8.07; Ir -1.05 -1.31 8.89; Ir -2.41 -3.53 8.07; Ir 1.66 -1.31 8.89; Ir -2.40 2.02 -8.63; Ir 3.03 2.02 -8.63; Ir -3.77 -1.31 8.89; Ir 0.31 0.90 9.71; Ir 0.31 -4.64 -8.63; Ir -1.05 -2.44 -9.46; Ir 1.67 -2.44 -9.46; Ir -2.41 0.90 9.71; Ir 0.31 -0.21 -10.09; Ir 3.02 0.90 9.71; Ir -2.41 -0.20 -10.09; Ir -1.05 4.22 -9.46; Ir -1.05 5.35 8.89; Ir 1.67 4.22 -9.45; Ir 3.03 -0.21 -10.09; Ir -1.05 3.12 10.41; Ir 1.67 3.12 10.41; Ir -1.05 -3.54 10.41; Ir 1.67 -3.54 10.41; Ir -1.05 1.96 -10.92; Ir 1.67 1.96 -10.92; Ir 0.31 -5.76 9.71; Ir -5.13 -0.21 -10.09; Ir 0.31 -1.31 11.27; Ir -2.41 -1.31 11.27; Ir -3.77 1.96 -10.92; Ir 3.03 -1.31 11.27; Ir -1.05 -4.70 -10.92; Ir -1.05 -1.37 -12.00; Ir -1.05 0.89 12.10; Ir 1.67 -1.37 -12.00; Ir 1.67 0.89 12.10; Ir 0.31 5.35 11.27; Ir -3.77 -1.37 -12.00; Ir -3.77 0.89 12.10; Ir 4.39 0.89 12.10; Ir 0.31 3.12 12.73; Ir -1.05 5.29 -12.00; Ir 0.31 -3.54 12.73; Ir -2.41 3.12 12.73; Ir -2.41 -3.53 12.73"}, "run_times": ["relaxations with the learned potential PET-MAD, which propose the guest's sites, 3 runs (108 to 128 atoms): 92 to 285 s each on 16 vCPUs (AMD EPYC).", "r²SCAN relaxation, 4 runs (108 to 109 atoms): 135 to 284 s each on 8 vCPUs (AMD EPYC).", "r²SCAN single point, with a search for lower electronic states, in the DFT code, 7 runs (108 to 129 atoms): 302 to 2,165 s each on 16 vCPUs (AMD EPYC, Intel Xeon).", "r²SCAN single point, with a search for lower electronic states, in the DFT code (108 atoms): 52 s on one H100.", "PBEsol stresses of the perfect crystal, for its lattice, in the DFT code (1 atoms): 5 s on 16 vCPUs (AMD EPYC).", "PBEsol single point, with a search for lower electronic states, in the DFT code, 2 runs (108 atoms): 139 to 240 s each on 8 vCPUs (AMD EPYC).", "RPBE stresses of the perfect crystal, for its lattice, in the DFT code (1 atoms): 5 s on 16 vCPUs (AMD EPYC).", "RPBE single point, with a search for lower electronic states, in the DFT code, 2 runs (108 atoms): 145 to 187 s each on 8 vCPUs (AMD EPYC).", "r²SCAN relaxation, 7 runs (128 to 129 atoms): 12 to 17 s each on one H200.", "r²SCAN relaxation, 8 runs (128 to 129 atoms): 306 to 408 s each on 16 vCPUs (AMD EPYC, Intel Xeon).", "r²SCAN single point, with a search for lower electronic states, in the DFT code, 5 runs (128 to 129 atoms): 47 to 79 s each on one H200.", "PBEsol single point, with a search for lower electronic states, in the DFT code, 5 runs (128 to 129 atoms): 18 to 28 s each on one H200.", "RPBE single point, with a search for lower electronic states, in the DFT code, 5 runs (128 to 129 atoms): 20 to 29 s each on one H200."]}